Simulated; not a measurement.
{"series": "Adsorption of BF3 on NHx-ended nitrides", "what_changes": "the nitride", "about": "These values are gathered from the members' own records, and the series may have further members that aren't given here. A pair of members is compared in the methods that have both. The methods disagree on it if two put it in opposite orders, each by more than any stated margin, and it's otherwise too close to tell if one is within that margin. Signs are counted likewise. A percentage is null where the mean size is within the margin. Agreement between methods doesn't show that they're right.", "quantities": [{"quantity": "adsorption energy, in eV", "methods_and_checks": ["Plane-wave PAW DFT, with one adsorbate in a periodic slab's cell. A learned potential proposed the poses, r²SCAN+rVV10 relaxed the best, and the other functionals took its lowest structure, which they relaxed again on metals and left as it was elsewhere, so another form may be lower in them. Each value is for the lowest structure found in which the adsorbate stays whole, counted from the clean slab and the free adsorbate, and is negative for binding. A member that reacted in every start, or in effect in its lowest structure, is missing. Reactions weren't searched for and no barrier was calculated, so a member with no remark on a lower product may be only metastable too. Members can also differ in their cell, as each one's coverage shows, and unlike surfaces in their slab's thickness and in how fully they're ended."], "members": [{"member": "AlN(0001), with NH₂ on three in four of the top Al atoms and NH₃ on the rest", "note": "1.0 per nm²; B bonded to the surface's N at 1.61 Å, hydrogen-bonded; its class is unchecked against measurements", "r²SCAN+rVV10": -1.2, "rev-vdW-DF2": -1.0, "RPBE-D3": -0.95, "HSE06-D3": -1.11, "ωB97M-V": -1.11}, {"member": "β-Si₃N₄(0001) with 6.0 NH₂ and 6.0 NH per nm²", "note": "0.7 per nm²; B bonded to the surface's N at 1.62 Å, hydrogen-bonded; its class is unchecked against measurements", "r²SCAN+rVV10": -1.49, "rev-vdW-DF2": -1.34, "RPBE-D3": -1.31, "HSE06-D3": -1.44, "ωB97M-V": -1.44}, {"member": "TiN(111), with a full layer of NH in the places of the next N", "note": "1.1 per nm²; B bonded to the surface's N at 1.59 Å, hydrogen-bonded; its class is unchecked against measurements", "r²SCAN+rVV10": -0.87, "rev-vdW-DF2": -0.72, "vdW-DF2": -0.33}, {"member": "GaN(0001), with NH₂ on three in four of the top Ga atoms and NH₃ on the rest", "note": "1.0 per nm²; B bonded to the surface's N at 1.60 Å, hydrogen-bonded; its class is unchecked against measurements", "r²SCAN+rVV10": -1.22, "rev-vdW-DF2": -1.01, "RPBE-D3": -0.91, "HSE06-D3": -1.15, "ωB97M-V": -1.1}, {"member": "θ-TaN(0001), with a full layer of NH in the places of the next N", "note": "1.1 per nm²; B bonded to the surface's N at 1.54 Å, hydrogen-bonded, with 1 N–H bond of the slab opened; its class is unchecked against measurements", "r²SCAN+rVV10": -0.94, "rev-vdW-DF2": -0.74, "vdW-DF2": -0.39}], "agreement": {"margin": 0.05, "all methods": {"on_each_member's_sign": {"agree": 5, "disagree": 0}, "on_each_pair's_order": {"agree": 8, "disagree": 0, "too_close_to_tell": 2}}, "rev-vdW-DF2 against r²SCAN+rVV10": {"on_each_member's_sign": {"agree": 5, "disagree": 0}, "on_each_pair's_order": {"agree": 8, "disagree": 0, "too_close_to_tell": 2}, "mean_difference": 0.182, "mean_absolute_difference_as_percent_of_the_mean_size": 15.9, "mean_absolute_difference_in_changes_between_members_as_percent_of_their_mean_size": 11.2}, "RPBE-D3 against r²SCAN+rVV10": {"on_each_member's_sign": {"agree": 3, "disagree": 0}, "on_each_pair's_order": {"agree": 2, "disagree": 0, "too_close_to_tell": 1}, "mean_difference": 0.247, "mean_absolute_difference_as_percent_of_the_mean_size": 18.9, "mean_absolute_difference_in_changes_between_members_as_percent_of_their_mean_size": 44.8}, "HSE06-D3 against r²SCAN+rVV10": {"on_each_member's_sign": {"agree": 3, "disagree": 0}, "on_each_pair's_order": {"agree": 2, "disagree": 0, "too_close_to_tell": 1}, "mean_difference": 0.07, "mean_absolute_difference_as_percent_of_the_mean_size": 5.4, "mean_absolute_difference_in_changes_between_members_as_percent_of_their_mean_size": 13.8}, "ωB97M-V against r²SCAN+rVV10": {"on_each_member's_sign": {"agree": 3, "disagree": 0}, "on_each_pair's_order": {"agree": 2, "disagree": 0, "too_close_to_tell": 1}, "mean_difference": 0.0867, "mean_absolute_difference_as_percent_of_the_mean_size": 6.6, "mean_absolute_difference_in_changes_between_members_as_percent_of_their_mean_size": 24.1}, "vdW-DF2 against r²SCAN+rVV10": {"on_each_member's_sign": {"agree": 2, "disagree": 0}, "on_each_pair's_order": {"agree": 1, "disagree": 0}, "mean_difference": 0.545, "mean_absolute_difference_as_percent_of_the_mean_size": 60.2, "mean_absolute_difference_in_changes_between_members_as_percent_of_their_mean_size": 14.3}}}]}